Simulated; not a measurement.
{"formula": "GdThTe4", "space_group": "Imm2", "property": "magnetic ground state among collinear orders", "method": {"name": "r²SCAN+rVV10", "program": "dft", "known_error": "On compounds whose moments are Gd's in our tests, it told rightly whether a magnet has a net moment or is an antiferromagnet in 74 of 88, and gave a net moment to 14 of the 68 antiferromagnets. Its competing phases and elements may have used any of our builds. Put on one zero, their energies agreed within 0.13 meV per atom in nine of ten, but about one magnetic run in fifty ended in another state."}, "notes": ["The moments are spins alone, and a site's is that within a sphere whose radius is about 0.4 of its atom's shortest bond.", "A label such as Te1 counts that element's sites, in the structure's order.", "The values with spin–orbit coupling rest on a further run, with no atom moved and the spins started along c. All the others leave it out."], "caution": "Some of these results are doubtful; see the notes after them.", "structure": {"cell": {"a": 4.289, "b": 6.204, "c": 14.267}, "sites": [["Gd", "2a", 0, 0, 0], ["Th", "2a", 0, 0, 0.2764], ["Te", "2b", 0, 0.5, 0.3451], ["Te", "2b", 0, 0.5, 0.9358], ["Te", "4d", 0, 0.2514, 0.6395]], "relaxed_in": "r²SCAN+rVV10", "starting_structure": "a guess, made by putting other elements into another crystal's structure, and relaxing or resizing it with learned potentials"}, "values": {"magnetic_order": "antiferromagnetic", "kind_of_order_is_decided_in_this_method": false, "net_moment_μB_per_formula_unit": 0.0, "site_moments_μB": {"Gd": [7.07, -7.07], "Th": [0.03, -0.03], "Te1": [0.03, -0.03]}, "with_spin_orbit": {"sizes_of_spin_moments_μB": {"Gd": 7.06}}, "without_it_on_the_same_k_points": {"sizes_of_spin_moments_μB": {"Gd": 7.09}}, "list_of_orders": [{"order": "the ground state's order (spins opposed in none of the Gd–Gd pairs at 4.30 Å, half at 6.18 Å and 3/4 at 8.07 Å)", "energy_meV_per_magnetic_atom": -1.7}, {"order": "spins opposed in none of the Gd–Gd pairs at 4.30 Å, half at 6.18 Å and 1/4 at 8.07 Å", "energy_meV_per_magnetic_atom": -1.3}, {"order": "spins opposed in none of the Gd–Gd pairs at 4.30 Å, none at 6.18 Å and all at 8.07 Å", "energy_meV_per_magnetic_atom": -0.9}, {"order": "spins opposed in none of the Gd–Gd pairs at 4.30 Å, all at 6.18 Å and half at 8.07 Å", "energy_meV_per_magnetic_atom": -0.8}, {"order": "parallel spins", "energy_meV_per_magnetic_atom": 0}]}, "ground_state": {"method": "r²SCAN+rVV10", "program": "dft", "energy_above_hull_meV_per_atom": 0}, "notes_on_the_results": {"notes": ["By their coarse meshes of k-points, the list's energies can be several meV off.", "The magnetic order is undecided, since the lowest states are too close to rank with confidence. One of them has a net moment of 7.2 μB per formula unit, and the values are for another. Spins are parallel out to 4.29 Å, and opposed in half of the Gd–Gd pairs at 6.20 Å and in half at 7.54 Å. The pairs that Te bridges at over 140° are Gd–Te–Gd at 6.20 Å (147°), half opposed.", "This is the lowest state found from eight collinear starts. The list's distances and energies, per Gd, are from rougher runs with fewer k-points, on the structure relaxed from parallel spins. With the two compared states relaxed and with the full k-points, this state lies 1.2 meV per Gd below parallel spins. The list leaves out further states, from +3.6 up.", "r²SCAN+rVV10 can choose the wrong magnetic order in a metal."]}}